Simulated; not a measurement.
{"film": "amorphous In–Zn oxide (In:Zn = 1:2)", "defect": "an oxygen vacancy", "series": "Oxygen vacancies in amorphous In–Zn oxide (In:Zn = 1:2), from site to site", "method": "Plane-wave PAW DFT in our DFT code, at the one k-point (¼, ¼, ¼) and at the film's own fixed lattice. r²SCAN found the structures, with the middle of a smooth cutoff at 330 eV in the searches and then at 540 eV. HSE06, DD-PBE0 and HISS are single points at those structures, at 510 eV. DD-PBE0 has 1/ε∞ = 0.249 of exact exchange, by the film's calculated ε∞, and HISS is a double range-separated hybrid. An even number of electrons was relaxed without spin, and then tested for a lower magnetic state in r²SCAN, but in the hybrids only at saddles with a narrow gap. \"HSE06, relaxed\" is no single point, but has each structure converged again in HSE06. At each charge DFT relaxed starting structures about the site, and for a full shell that stayed there a learned potential proposed more. The lowest form at the site was taken, which needn't be the lowest in the cell. Where hops were searched, it then settled, step by step, into any lower minimum that it reaches with its electrons kept, either over less than 0.2 eV or, if that minimum is no hop away, by a way no higher than its lowest hop. Values are for the settled form unless they say otherwise. A vacancy lies at that O site of the perfect film which is left over when all O are matched to those by the least movement, so it can move while trapped electrons stay on some of the same metals. An ionised one often settles at another site, and its main level then includes that move. Annealing, which wasn't done, would let an ionised one find lower sites and the glass close up further about it, and so raise its levels. A hop moves an O or H by over 1.5 Å to another site, or changes what an H is bonded to. It keeps any trapped electrons at every minimum and saddle on its way, and in r²SCAN has a barrier back of at least 0.15 eV. Its barrier is r²SCAN's highest saddle over the start, with no zero-point energy or correction for images. Where it has several, those within 0.1 eV of that one were tested too, and some lower ones, as where its prefactor is large. Its rate adds the waiting time over any of them that lengthens the wait by a quarter or more in some method. An untested one may still be the slowest. A rate is along that one way, and counts no time in any minimum but the start. A hop's end may fall further. A single hop may be undone, so these aren't the activation energies of diffusion. Climbing-image nudged elastic bands (NEBs) ran towards the likeliest neighbouring minima. A saddle was sought at each hump, and any that converged was relaxed down both sides, until saddles, or NEBs with no hump, joined the two ends, or a few rounds had run. The lowest hops found are given, with each sort of end in turn. Rates are from harmonic transition-state theory with quantum modes and no thermal expansion, times Skodje and Truhlar's tunnelling factor for a parabolic barrier. A prefactor is one saddle's rate divided by exp(−barrier/kT), so it includes the zero-point energy, which the barrier leaves out. Every method's rate has r²SCAN's prefactor, in which any other mode within 15 cm⁻¹ of zero counts as 15. The modes are the whole cell's, at the lower cutoff. Structures and charges are r²SCAN's. In, Ga and Zn count as bonded to O within 2.65, 2.35 and 2.5 Å, and to H within 2.45, 2.2 and 2.25. A bond to O is broken or made if it passes that by 0.15 Å on both sides. Coordinates are in Å from the O, the vacant site, the H or the middle of two H.", "film's_making": "The film is modelled by 7 cubic, periodic and stoichiometric cells of 156 atoms, with no surface and no hydrogen of their own. A learned potential cooled each from a melt, at 10 K/ps from 1,900 to 700 K, at no pressure. 1 more of this film's cells was dropped for beginning to crystallise. r²SCAN relaxed the cells to zero pressure, though a cube keeps a shear stress of about 1 GPa, and aged them: it put a vacancy (neutral, and +2) or a proton at each O, or a hydride beside each metal atom, relaxed, undid that and relaxed again, and kept any form that was over 0.04 eV lower with no O–O or metal–metal bond. A wider search can still find lower ones. A sputtered or ALD film isn't made so, and its structure may differ.", "known_errors": "At 34 sites r²SCAN's search was repeated with twice the effort and another seed. Of their 50 lowest barriers, 37 stayed within 0.05 eV. The rest moved by a median of 24%, and three several-fold, mostly as the defect began in another form. At the full cutoff and with opposite finite differences, 12 hops' r²SCAN prefactors moved by 0.08 of a decade (root mean square; 20%), but the harmonic approximation itself wasn't tested. Converged again in cells eight times as large, in r²SCAN at the lower cutoff, 61 barriers moved by 0.10 eV (root mean square; 12% of their mean), and most where the defect rearranges the film widely. Nine more had saddles whose filled level lay over r²SCAN's conduction edge or within 0.3 eV of it, and at least four of those ionised. Even with their electrons kept at the defect, the nine fell by 25% on average (17% in HSE06 at those structures), and two by over 75%. At the same structures, 31 r²SCAN barriers differed in VASP by 0.05 eV (root mean square; 6%). Against the RPA at the same structures, 36 barriers of defects with H were on average 12% lower in r²SCAN, and 7 to 8% in HSE06 and DD-PBE0, while HISS's scattered by 12%. For 24 of bare vacancies, the root mean square difference was 5% in HSE06 and DD-PBE0, 10% in r²SCAN and 14% in HISS. ", "lab_check": "We found no measured barrier or rate that is known to be this defect's, so these values are unchecked. Models of films' anneals and transistors' drift that were built on like calculations have missed their tests against measurements.", "cell": {"atoms": "In24 Zn48 O84", "side_Å": 12.44, "film's_density_g/cm³": 6.17}, "site": "cell 3, site 80 (Zn4), an O that was chosen at random, apart from its cell's others", "charges": [{"charge": "+2", "start": {"vacant_O_site_in_the_perfect_film,_which_isn't_the_chosen_one": {"its_metals_(and_how_many_O_each_has)": "Zn at 1.91 Å (4 O), Zn at 2.00 Å (4 O), In at 2.17 Å (6 O), In at 2.19 Å (6 O)", "Bader_charge_e": -1.29, "electron's_potential_energy_over_the_mean_at_O_eV": 0.06}}, "search": "25 relaxations at neighbouring places, 47 NEBs and 46 saddles", "hops": [{"hop": "the vacancy moves", "saddles_on_the_way": 4, "film's_change": {"furthest_move": "O by 2.55 Å", "move_over_0.5_Å": "8 O and 5 Zn", "bonds_broken": "2 In–O and 11 Zn–O", "bonds_made": "4 In–O and 12 Zn–O"}, "saddle": {"its_unstable_mode_moves_most": "O", "moving_O's_metals": "Zn at 1.90 Å (4 O), In at 2.06 Å (5 O), In at 2.42 Å (6 O), Zn at 2.44 Å (4 O)", "atoms_within_3.5_Å_of_the_moving_O_xyz": "O 0.00 0.00 0.00; Zn 0.11 -0.79 -1.73; In -1.45 -0.38 1.41; In 1.71 -1.67 0.32; Zn -0.99 2.23 -0.14; O -1.01 1.72 1.79; O 2.25 -0.64 -1.61; O 0.33 -2.64 -1.01; O -0.79 2.39 -2.00; Zn 2.51 1.50 1.33; O 2.73 -0.38 1.68; O 0.75 -2.50 2.04; O -2.18 -2.34 1.00", "imaginary_wavenumber_cm⁻¹": 53}, "end": {"metals_about_the_emptied_site": "In2Zn2"}, "end_over_the_start_eV": {"r²SCAN": -0.32, "HSE06": -0.36, "DD-PBE0": -0.37, "HISS": -0.53, "HSE06, relaxed": -0.35}, "barrier_eV": {"r²SCAN": 0.62, "HSE06": 0.58, "DD-PBE0": 0.57, "HISS": 0.29, "HSE06, relaxed": 0.59}, "barrier's_range_across_methods": {"eV": 0.33, "percent_of_their_mean": 61}, "zero-point_change_eV": 0.09, "other_saddles_that_slow_it": [{"over_r²SCAN's_highest_eV": {"r²SCAN": -0.02, "HSE06": 0.03, "DD-PBE0": 0.03, "HISS": 0.12}, "imaginary_wavenumber_cm⁻¹": 77, "zero-point_change_eV": 0.04, "prefactor_THz": {"100 °C": 2.5, "250 °C": 3.4, "400 °C": 3.9}}], "rates": {"100 °C": {"prefactor_THz": 0.11, "log10_of_the_rate_per_second": {"r²SCAN": 2.6, "HSE06": 3.2, "DD-PBE0": 3.3, "HISS": 6.6, "HSE06, relaxed": 3.0}, "range_in_decades": 4.0}, "250 °C": {"prefactor_THz": 0.17, "log10_of_the_rate_per_second": {"r²SCAN": 5.2, "HSE06": 5.6, "DD-PBE0": 5.7, "HISS": 8.2, "HSE06, relaxed": 5.5}, "range_in_decades": 2.9}, "400 °C": {"prefactor_THz": 0.21, "log10_of_the_rate_per_second": {"r²SCAN": 6.7, "HSE06": 7.0, "DD-PBE0": 7.0, "HISS": 9.0, "HSE06, relaxed": 6.9}, "range_in_decades": 2.3}}, "notes": ["Its rates count the other saddle given too, while the barrier and the prefactor beside them are those of r²SCAN's highest alone. A height over it is from single points at both saddles, as the search left them, with spin tested only at a narrow gap. Relaxed HSE06 takes HSE06's."]}, {"hop": "the vacancy moves", "saddles_on_the_way": 4, "film's_change": {"furthest_move": "O by 2.16 Å", "move_over_0.5_Å": "13 O, 13 Zn and 3 In", "bonds_broken": "1 In–O and 14 Zn–O", "bonds_made": "6 In–O and 11 Zn–O"}, "saddle": {"its_unstable_mode_moves_most": "O", "moving_O's_metals": "Zn at 1.86 Å (3 O), Zn at 1.87 Å (4 O), Zn at 1.94 Å (4 O)", "atoms_within_3.5_Å_of_the_moving_O_xyz": "O 0.00 0.00 0.00; Zn -1.41 -1.22 0.07; Zn 0.56 1.77 0.14; Zn 1.70 -0.73 -0.59; O 2.42 0.32 1.00; Zn 1.30 -0.61 2.33; O -1.62 2.27 0.06; Zn -1.83 1.13 1.80; O -2.54 -0.75 1.52; O 1.62 -2.63 -0.14; O -1.33 -2.43 -1.38; O 2.09 2.52 -0.95; Zn -1.78 2.21 -1.95; O 2.61 -0.42 -2.26", "imaginary_wavenumber_cm⁻¹": 115}, "end": {"metals_about_the_emptied_site": "Zn5"}, "end_over_the_start_eV": {"r²SCAN": 0.24, "HSE06": 0.19, "DD-PBE0": 0.18, "HISS": -0.09, "HSE06, relaxed": 0.19}, "barrier_eV": {"r²SCAN": 0.69, "HSE06": 0.56, "DD-PBE0": 0.56, "HISS": 0.22, "HSE06, relaxed": 0.57}, "barrier's_range_across_methods": {"eV": 0.47, "percent_of_their_mean": 90}, "zero-point_change_eV": 0.12, "other_saddles_that_slow_it": [{"over_r²SCAN's_highest_eV": {"r²SCAN": -0.11, "HSE06": -0.08, "DD-PBE0": -0.08, "HISS": -0.06}, "imaginary_wavenumber_cm⁻¹": 63, "zero-point_change_eV": 0.11, "prefactor_THz": {"100 °C": 0.03, "250 °C": 0.051, "400 °C": 0.064}}], "rates": {"100 °C": {"prefactor_THz": 0.023, "log10_of_the_rate_per_second": {"r²SCAN": 1.1, "HSE06": 2.7, "DD-PBE0": 2.8, "HISS": 7.3, "HSE06, relaxed": 2.7}, "range_in_decades": 6.2}, "250 °C": {"prefactor_THz": 0.041, "log10_of_the_rate_per_second": {"r²SCAN": 4.0, "HSE06": 5.1, "DD-PBE0": 5.2, "HISS": 8.4, "HSE06, relaxed": 5.1}, "range_in_decades": 4.4}, "400 °C": {"prefactor_THz": 0.052, "log10_of_the_rate_per_second": {"r²SCAN": 5.5, "HSE06": 6.4, "DD-PBE0": 6.5, "HISS": 9.0, "HSE06, relaxed": 6.4}, "range_in_decades": 3.4}}, "notes": ["Its rates count the other saddle given too, while the barrier and the prefactor beside them are those of r²SCAN's highest alone. A height over it is from single points at both saddles, as the search left them, with spin tested only at a narrow gap. Relaxed HSE06 takes HSE06's."]}, {"hop": "the vacancy moves", "saddles_on_the_way": 2, "film's_change": {"furthest_move": "O by 2.60 Å", "move_over_0.5_Å": "9 O and 4 Zn", "bonds_broken": "3 In–O and 8 Zn–O", "bonds_made": "3 In–O and 8 Zn–O"}, "saddle": {"its_unstable_mode_moves_most": "O", "moving_O's_metals": "Zn at 1.86 Å (4 O), Zn at 1.94 Å (4 O), Zn at 2.14 Å (5 O)", "atoms_within_3.5_Å_of_the_moving_O_xyz": "O 0.00 0.00 0.00; Zn -0.25 -1.60 0.92; Zn -1.44 1.01 -0.81; Zn 1.17 1.80 -0.02; O -0.76 2.56 0.26; Zn 1.82 -0.39 -2.02; O 2.60 0.69 -0.72; In -0.80 1.73 2.25; O -2.29 -1.75 1.41; O -3.18 0.15 -0.61", "imaginary_wavenumber_cm⁻¹": 143}, "end": {"metals_about_the_emptied_site": "InZn3"}, "end_over_the_start_eV": {"r²SCAN": 0.16, "HSE06": 0.11, "DD-PBE0": 0.1, "HISS": -0.04, "HSE06, relaxed": 0.1}, "barrier_eV": {"r²SCAN": 0.87, "HSE06": 0.86, "DD-PBE0": 0.86, "HISS": 0.78, "HSE06, relaxed": 0.87}, "barrier's_range_across_methods": {"eV": 0.09, "percent_of_their_mean": 11}, "zero-point_change_eV": 0.03, "rates": {"100 °C": {"prefactor_THz": 1.8, "log10_of_the_rate_per_second": {"r²SCAN": 0.5, "HSE06": 0.6, "DD-PBE0": 0.7, "HISS": 1.7, "HSE06, relaxed": 0.5}, "range_in_decades": 1.2}, "250 °C": {"prefactor_THz": 2.3, "log10_of_the_rate_per_second": {"r²SCAN": 3.9, "HSE06": 4.0, "DD-PBE0": 4.1, "HISS": 4.8, "HSE06, relaxed": 4.0}, "range_in_decades": 0.9}, "400 °C": {"prefactor_THz": 2.5, "log10_of_the_rate_per_second": {"r²SCAN": 5.9, "HSE06": 5.9, "DD-PBE0": 6.0, "HISS": 6.5, "HSE06, relaxed": 5.9}, "range_in_decades": 0.7}}}]}, {"charge": "0", "start": {"vacant_O_site_in_the_perfect_film": {"its_metals_(and_how_many_O_each_has)": "Zn at 1.88 Å (4 O), Zn at 1.92 Å (4 O), Zn at 1.94 Å (4 O), Zn at 2.12 Å (6 O)", "Bader_charge_e": -1.27, "electron's_potential_energy_over_the_mean_at_O_eV": 0.1}, "trapped_electrons": {"of_the_highest_filled_level": "Zn with 3 O has 14% (and gains 0.44 e), Zn with 3 O has 13% (and gains 0.42 e), Zn with 3 O has 11% (and gains 0.30 e)", "closest_of_those_metals": "Zn–Zn at 2.67 Å, against 3.39 in the perfect film"}}, "search": "12 relaxations at neighbouring places, 13 NEBs and 15 saddles", "ionising": "It can give electrons to the conduction band. In r²SCAN the lowest such way found has its top 0.25 eV over the start. That is only an upper bound, and has no rate, since the band lies well over its true edge at this k-point.", "hops": "None with a converged saddle and its electrons trapped all the way was found within about 3.5 eV, which doesn't show that there is none."}], "note_on_the_runs": "A run of rough relaxations has up to four, with the time of all and the steps of the longest.", "run_times": ["rough r²SCAN relaxations of a search, in our DFT code, 12 runs (155 atoms): 127 to 342 s each on 8 vCPUs (AMD EPYC).", "rough r²SCAN bands, with their saddles and descents, in our DFT code, 60 runs (155 atoms): 85 to 1,036 s each on 8 vCPUs (AMD EPYC, Intel Xeon).", "r²SCAN saddle search and single point, in our DFT code, 4 runs (155 atoms): 204 to 291 s each on 8 vCPUs (AMD EPYC).", "single points in HSE06, DD-PBE0, HISS, with the search for lower states, in our DFT code, 3 runs (155 atoms): 37 to 40 s each on one H100.", "HSE06 saddle search and single point, in our DFT code, 2 runs (155 atoms): 26 to 32 s each on one H100.", "r²SCAN relaxation and single point, in our DFT code, 3 runs (155 atoms): 157 to 171 s each on 8 vCPUs (AMD EPYC, Intel Xeon).", "single points in HSE06, DD-PBE0, HISS, with the search for lower states, in our DFT code, 3 runs (155 atoms): 555 to 769 s each on 16 vCPUs (AMD EPYC).", "HSE06 relaxation and single point, in our DFT code, 2 runs (155 atoms): 19 to 21 s each on one H100.", "the whole cell's rough r²SCAN force constants, by finite differences, in our DFT code (155 atoms): 7,933 s on 4 vCPUs (AMD EPYC).", "the whole cell's rough r²SCAN force constants, by finite differences, in our DFT code, 8 runs (155 atoms): 141 to 200 s each on one H100.", "HSE06 relaxation and single point, in our DFT code (155 atoms): 662 s on 16 vCPUs (Intel Xeon).", "HSE06 saddle search and single point, in our DFT code (155 atoms): 433 s on 16 vCPUs (AMD EPYC).", "single points in r²SCAN, HSE06, DD-PBE0, HISS, with the search for lower states, in our DFT code, 7 runs (155 atoms): 39 to 66 s each on one H100."]}